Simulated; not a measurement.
{"material": "amorphous Si₄₉La₄₆Ti₅ oxide", "family": "silicate, aluminate and oxynitride glasses", "design": {"Al": 0, "Mg": 0, "Sr": 0, "La": 46, "Y": 0, "Sc": 0, "Ta": 0, "Ti": 5, "nitrogen": 0}, "nominal_atomic_percent": {"Si": 17.69, "La": 16.61, "Ti": 1.8, "O": 63.9}, "method": "One small cell of this glass, which a learned potential quenched from the melt. r²SCAN in the DFT code relaxed the atoms without spin, in a cell whose volume the potential had set, and HSE06 was run on the result. A gap lies between a cell's highest filled and lowest empty levels at Γ, so tail and defect states count. The formation energy is from the elements' crystals and O₂ and N₂ molecules, with no correction. The quench is many orders of magnitude faster than any real melt's, and the glass has no hydrogen or pores, so a deposited film may be denser or lighter. This composition may crystallise or unmix when it is really melted.", "check_against_measurements": "None of these values has been checked against measurements.", "atoms_in_the_cell": {"La": 12, "O": 50, "Si": 14, "Ti": 2}, "shows_crystalline_order": false, "formation_energy_ev_per_atom": -3.337, "r2scan_gap_ev": 3.752, "hse06_gap_ev": 5.094, "relaxation": {"converged": true, "steps": 7, "energy_change_ev": -0.115, "largest_force_left_ev_per_angstrom": 0.033}, "structure_from_the_learned_potential": {"cubic_cell_side_angstrom": 10.438, "positions_angstrom": {"La": [[8.893, 2.148, 9.464], [4.307, 8.395, 1.743], [1.21, 3.976, 7.254], [6.4, 5.079, 0.81], [8.258, 5.935, 8.39], [1.102, 8.779, 6.161], [4.351, 7.419, 8.178], [5.325, 3.591, 7.708], [3.274, 2.032, 1.416], [8.67, 9.376, 3.844], [9.846, 3.054, 3.004], [0.783, 6.942, 2.319]], "O": [[9.641, 5.601, 6.496], [0.746, 10.042, 9.47], [3.241, 7.806, 5.988], [4.863, 8.967, 10.014], [0.102, 2.901, 0.657], [3.109, 7.139, 3.388], [5.487, 2.001, 2.929], [4.217, 6.332, 0.151], [1.7, 7.843, 8.337], [5.731, 3.203, 5.472], [9.848, 7.869, 9.705], [8.835, 2.2, 7.1], [2.35, 0.472, 5.053], [3.214, 2.526, 6.807], [7.802, 7.227, 5.206], [5.685, 0.897, 0.628], [6.189, 1.176, 8.275], [10.287, 7.221, 4.545], [4.34, 3.798, 0.12], [3.191, 10.288, 2.591], [2.658, 5.326, 5.279], [2.423, 0.11, 7.509], [7.511, 7.052, 10.401], [9.155, 8.368, 1.754], [7.287, 0.327, 5.917], [0.79, 2.007, 8.492], [0.792, 9.446, 3.64], [3.266, 5.003, 8.441], [5.996, 5.807, 7.972], [5.099, 6.281, 5.047], [9.036, 1.39, 4.425], [7.382, 3.953, 9.45], [1.316, 1.56, 2.795], [6.057, 9.203, 7.759], [9.723, 10.149, 6.236], [1.817, 8.115, 0.578], [9.807, 5.337, 1.201], [2.93, 1.123, 9.873], [5.944, 4.5, 3.145], [3.587, 3.363, 3.781], [1.064, 3.313, 5.033], [1.445, 4.68, 2.922], [7.848, 2.159, 1.587], [6.275, 7.065, 2.582], [4.696, 0.421, 6.152], [8.484, 5.174, 4.023], [10.151, 4.542, 9.103], [1.856, 4.905, 0.233], [7.856, 9.669, 10.143], [6.904, 10.209, 2.659]], "Si": [[0.263, 4.449, 0.201], [3.373, 5.033, 10.073], [8.805, 1.047, 6.0], [0.99, 8.422, 9.663], [3.537, 6.682, 4.875], [8.557, 8.264, 0.262], [6.608, 1.194, 1.984], [3.196, 1.002, 6.342], [1.733, 0.78, 8.886], [6.077, 0.165, 6.947], [2.182, 4.134, 4.225], [5.248, 3.266, 3.964], [1.864, 0.206, 3.481], [9.135, 6.226, 5.102]], "Ti": [[6.124, 10.156, 9.635], [6.62, 6.131, 4.017]]}}, "structure_relaxed_by_dft": {"cubic_cell_side_angstrom": 10.438, "positions_angstrom": {"La": [[8.919, 2.148, 9.454], [4.351, 8.4, 1.785], [1.218, 3.996, 7.247], [6.419, 5.057, 0.802], [8.27, 5.948, 8.35], [1.087, 8.784, 6.154], [4.34, 7.423, 8.184], [5.306, 3.601, 7.726], [3.273, 2.012, 1.41], [8.619, 9.344, 3.833], [9.83, 3.066, 3.033], [0.772, 6.965, 2.339]], "O": [[9.717, 5.584, 6.49], [0.736, 10.07, 9.455], [3.251, 7.78, 6.009], [4.864, 8.974, 10.033], [0.078, 2.927, 0.674], [3.128, 7.155, 3.385], [5.48, 1.996, 2.936], [4.197, 6.353, 0.165], [1.682, 7.839, 8.343], [5.751, 3.247, 5.458], [9.817, 7.904, 9.67], [8.841, 2.178, 7.095], [2.326, 0.48, 5.05], [3.215, 2.52, 6.808], [7.788, 7.124, 5.288], [5.702, 0.94, 0.612], [6.187, 1.189, 8.259], [10.252, 7.249, 4.547], [4.37, 3.819, 0.099], [3.197, 10.254, 2.606], [2.632, 5.344, 5.264], [2.414, 0.106, 7.506], [7.496, 7.051, 10.375], [9.133, 8.375, 1.734], [7.269, 0.314, 5.916], [0.817, 2.034, 8.491], [0.787, 9.438, 3.642], [3.279, 5.03, 8.446], [5.99, 5.811, 7.958], [5.093, 6.25, 5.039], [9.034, 1.339, 4.423], [7.387, 3.957, 9.426], [1.331, 1.544, 2.774], [6.028, 9.217, 7.779], [9.689, 10.108, 6.266], [1.772, 8.136, 0.581], [9.838, 5.404, 1.166], [2.944, 1.113, 9.867], [6.007, 4.48, 3.129], [3.607, 3.408, 3.76], [1.087, 3.296, 5.036], [1.426, 4.671, 2.922], [7.845, 2.18, 1.613], [6.367, 7.071, 2.67], [4.679, 0.406, 6.145], [8.55, 5.137, 4.025], [10.152, 4.534, 9.095], [1.87, 4.879, 0.223], [7.817, 9.673, 10.142], [6.87, 10.206, 2.64]], "Si": [[0.264, 4.462, 0.195], [3.381, 5.041, 10.079], [8.799, 1.019, 6.003], [0.971, 8.449, 9.655], [3.539, 6.68, 4.873], [8.537, 8.262, 0.249], [6.607, 1.209, 1.984], [3.181, 0.996, 6.336], [1.744, 0.787, 8.879], [6.056, 0.17, 6.95], [2.188, 4.135, 4.215], [5.259, 3.272, 3.956], [1.858, 0.191, 3.473], [9.157, 6.197, 5.11]], "Ti": [[6.098, 10.165, 9.632], [6.635, 6.079, 4.069]]}}, "run_times": ["a learned potential's quench at 7 K/ps in LAMMPS, 4 melts to a run, 4 runs (399 atoms): 2,380 to 4,492 s each on 4 vCPUs (AMD EPYC, Intel Xeon).", "a learned potential's quench of 6 small cells in LAMMPS (80 atoms): 350 s on 4 vCPUs (AMD EPYC).", "r²SCAN relaxation, 6 runs (78 to 83 atoms): 44 to 165 s each on 16 vCPUs (AMD EPYC, Intel Xeon).", "r²SCAN single point, 6 runs (78 to 83 atoms): 12 to 18 s each on 16 vCPUs (Intel Xeon).", "HSE06 single point, 6 runs (78 to 83 atoms): 20 to 47 s each on 16 vCPUs (AMD EPYC, Intel Xeon)."]}